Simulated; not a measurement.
{"material": "P-3m1 CaCd₂P₂(10-11) on P2₁/m TiS₃(001)", "family": "junctions of semiconductors and insulators", "design": {"substrate": "TiS3", "film": "CaCd2P2", "fit": 1}, "method": "One abrupt interface between two stoichiometric slabs in vacuum, at 0 K, with the film strained to the substrate. Each crystal was relaxed beforehand in r²SCAN+rVV10 in VASP. The learned potential PET-MAD ranked its faces and endings, and with D3 chose the arrangement, and but for a ferromagnet set the film's thinning and inner displacements and each slab's far face, which DFT holds as they are. r²SCAN+rVV10 in our DFT code (PAW, 480 eV, dipole correction) relaxed up to 6 Å on each side of the interface, and the same atoms of each slab alone, for up to three pairs of endings. The values are those of the pair with the highest work of separation less what its two cuts cost in the potential. Band edges are those of the unstrained bulk crystals in HSE06, plus any spin–orbit shift from r²SCAN in VASP, lined up by the atoms' potentials in each slab's middle, and followed to the interface along any field there.", "check_against_measurements": {"summary": "The valence offsets were compared with published measurements on 103 pairs, whatever face was measured, and the conduction offsets on 40, many of them derived from measured gaps. They were 0.91 and 0.93 eV off (root mean square). Half of the valence offsets were within 0.38 eV, but 19 missed by over 1 eV, and the worst by 3.9 eV. Sorted afterwards, those with a face that is said to be made neutral by a partly filled plane, or with a warning of a field, did no better than predicting no change, and those with a gap of over 6 eV were about 1.2 eV off. The work and the dipole are unchecked. About a fifth of the library was added after this comparison: most of its magnets, ordered alloys and semimetals, every crystal of over 24 atoms, and those with Pr, Nd or a noble gas.", "properties": {"valence offset": {"bar": "missed, with a mean error in a change of 0.92 eV, against a bar of 0.35 and 1.76 for predicting no change", "least_change_taken_as_resolved": "0.95 eV"}, "conduction offset": {"bar": "missed, with a mean error in a change of 0.70 eV, against a bar of 0.35 and 1.42 for predicting no change", "least_change_taken_as_resolved": "0.95 eV"}}}, "warnings": ["Nothing tests whether the two crystals would react, or whether this interface could be grown. Other faces, endings or oxygen contents can give very different values."], "caution": "Some of these results are doubtful; see the notes after them.", "substrate": {"formula": "TiS3", "space_group": "P2_1/m", "lattice_lengths_A": [4.988, 3.403, 8.81], "face": "(001)", "cells_in_the_ending": 1, "outer_planes_before_relaxing": "S₂, Ti at 1.5 Å, S at 2.4 Å", "hse06_gap_eV": 1.09, "spin_orbit_coupling_included": false, "bare_ionisation_energy_eV": 5.84, "bare_electron_affinity_eV": 4.76}, "film": {"formula": "CaCd2P2", "space_group": "P-3m1", "lattice_lengths_A": [4.277, 4.277, 7.011], "face": "(10-11)", "cells_in_the_ending": 1, "outer_planes_before_relaxing": "Cd, P at 0.7 Å, Ca at 1.0 Å, P at 1.3 Å", "hse06_gap_eV": 1.62, "spin_orbit_coupling_included": true, "bare_ionisation_energy_eV": 4.37, "bare_electron_affinity_eV": 2.75}, "fit": "2 cells of CaCd₂P₂(10-11) on 4 of TiS₃(001), with [11-2-3] along [1-20], in 67.9 Å² and 166 atoms; the film is strained by +3.2% and −3.0% in the plane and +0.3% along its normal", "values": {"valence_offset_eV": 0.68, "conduction_offset_eV": 1.22, "work_of_separation_J_per_m2": 0.46, "shortest_distance_across_A": 2.75, "interface_dipole_eV": -0.79, "alignment": "staggered (type II), with the lower conduction edge in TiS₃ and the higher valence edge in CaCd₂P₂"}, "standard_errors": {"valence_offset_eV": 0.2, "conduction_offset_eV": 0.2}, "definitions": {"valence_offset_eV": "The film's valence edge less the substrate's.", "conduction_offset_eV": "The film's conduction edge less the substrate's.", "work_of_separation_J_per_m2": "The energy to part the interface into two relaxed slabs, with the film still strained.", "shortest_distance_across_A": "The shortest distance between an atom of the substrate and one of the film.", "interface_dipole_eV": "How far joining raises the film's levels against the substrate's, from where a common vacuum level puts them.", "standard_errors": "Rough allowances for tied endings, a field in a slab or charge in r²SCAN's bands. They aren't statistical, and leave out the method's own error."}, "search": ["the learned potential PET-MAD, with D3's dispersion, relaxed 32 placings, and has a work of separation of 0.58 J/m² for this one", "TiS₃ ends, before relaxing and in one cell of its face, in S₂, Ti at 1.5 Å, S at 2.4 Å", "CaCd₂P₂ ends, before relaxing and in one cell of its face, in Cd, P at 0.7 Å, Ca at 1.0 Å, P at 1.3 Å"], "other_endings": [], "bonding": "shortest distance across 2.75 Å (Cd–S, the film's atom first); contacts within 1.17 times their covalent radii and 0.7 Å of both atoms' shortest: Cd–S 2.9 per nm² at 2.75–2.76 Å", "structure": {"cell_A": [[6.806, 4.988, 0.0], [-6.806, 4.988, 0.0], [0.0, 0.0, 60.48]], "symbols": "S S Ti S S Ti S S S S Ti S S Ti S S S S Ti S S Ti S S S S Ti S S Ti S S S S Ti S S Ti S S S S Ti S S Ti S S S S Ti S S Ti S S S S Ti S S Ti S S S S Ti S S Ti S S S S Ti S S Ti S S S S Ti S S Ti S S S S Ti S S Ti S S Cd P Ca P Cd Cd P Ca P Cd Cd P Ca P Cd Cd P Ca P Cd Cd P Ca P Cd Cd P Ca P Cd Cd P Ca P Cd Cd P Ca P Cd Cd P Ca P Cd Cd P Ca P Cd Cd P Ca P Cd Cd P Ca P Cd Cd P Ca P Cd Cd P Ca P Cd", "substrate_atoms": 96, "positions_from_the_learned_potential_A": [[4.26, 4.88, 6.83], [-2.56, 6.91, 6.83], [-0.85, 5.89, 8.33], [-0.85, 8.39, 9.23], [-2.55, 5.89, 10.09], [4.25, 3.39, 10.99], [-0.85, 7.36, 12.48], [5.96, 4.4, 12.51], [-2.55, 6.02, 15.54], [-2.55, 8.05, 15.57], [-0.85, 7.02, 17.06], [5.96, 4.53, 17.95], [-2.55, 7.02, 18.83], [4.25, 4.53, 19.73], [-0.85, 8.49, 21.21], [-0.85, 5.53, 21.24], [-2.55, 7.16, 24.28], [4.25, 4.2, 24.3], [-0.85, 8.16, 25.79], [-0.85, 5.68, 26.67], [4.25, 3.17, 27.56], [-2.57, 5.66, 28.42], [5.93, 4.57, 29.89], [-0.87, 6.62, 30.01], [0.86, 4.88, 6.83], [0.84, 1.92, 6.83], [-4.25, 5.89, 8.33], [2.55, 3.4, 9.23], [0.85, 0.9, 10.09], [0.85, 3.39, 10.99], [2.55, 2.37, 12.48], [2.55, 4.4, 12.51], [0.85, 1.03, 15.54], [0.85, 3.06, 15.57], [2.55, 2.03, 17.06], [2.55, 4.53, 17.95], [0.85, 2.03, 18.83], [0.85, 4.53, 19.73], [2.55, 3.51, 21.21], [-4.25, 5.53, 21.24], [0.85, 2.17, 24.28], [0.85, 4.2, 24.3], [2.55, 3.17, 25.79], [-4.27, 5.64, 26.68], [0.85, 3.17, 27.56], [0.85, 0.65, 28.47], [2.53, 4.71, 30.02], [-4.25, 6.74, 29.82], [-5.95, 4.88, 6.83], [0.84, 6.91, 6.83], [2.55, 5.89, 8.33], [-4.25, 3.4, 9.23], [0.85, 5.89, 10.09], [0.85, 8.38, 10.99], [2.55, 7.36, 12.48], [-4.25, 4.4, 12.51], [0.85, 6.02, 15.54], [0.85, 8.05, 15.57], [2.55, 7.02, 17.06], [-4.25, 4.53, 17.95], [0.85, 7.02, 18.83], [-5.96, 4.53, 19.73], [-4.25, 3.51, 21.21], [2.55, 5.53, 21.24], [0.85, 7.16, 24.28], [0.85, 9.18, 24.3], [-4.25, 3.17, 25.79], [2.57, 5.65, 26.69], [0.85, 8.15, 27.56], [0.86, 5.68, 28.42], [-4.22, 4.72, 30.1], [2.55, 6.74, 29.88], [-2.55, 4.88, 6.83], [-2.56, 1.92, 6.83], [-0.85, 0.9, 8.33], [-0.85, 3.4, 9.23], [4.25, 5.89, 10.09], [-2.55, 3.39, 10.99], [-0.85, 2.37, 12.48], [-0.85, 4.4, 12.51], [4.25, 6.02, 15.54], [-2.55, 3.06, 15.57], [-0.85, 2.03, 17.06], [-0.85, 4.53, 17.95], [-2.55, 2.03, 18.83], [-2.55, 4.53, 19.73], [-0.85, 3.51, 21.21], [5.96, 5.53, 21.24], [-2.55, 2.17, 24.28], [-2.55, 4.2, 24.3], [-0.85, 3.17, 25.79], [-0.85, 0.7, 26.71], [-2.55, 3.16, 27.56], [4.27, 5.68, 28.47], [-0.85, 4.59, 29.8], [-0.8, 1.6, 30.15], [-2.08, 5.65, 53.65], [3.89, 3.02, 53.47], [0.09, 8.35, 53.03], [-0.28, 1.22, 52.9], [-4.68, 5.88, 51.96], [4.11, 3.22, 50.89], [-0.16, 8.04, 50.12], [-0.52, 0.96, 49.81], [-4.28, 6.35, 49.47], [-1.76, 6.18, 48.81], [0.15, 8.37, 47.56], [-0.73, 0.7, 46.85], [-4.5, 6.09, 46.54], [-1.46, 6.49, 46.23], [4.46, 3.8, 45.52], [-0.44, 1.0, 44.28], [-4.72, 5.8, 43.57], [-1.69, 6.2, 43.26], [4.75, 4.11, 42.95], [0.47, 8.9, 42.24], [-4.43, 6.1, 40.99], [-1.91, 5.91, 40.28], [4.53, 3.82, 39.97], [0.76, 9.21, 39.66], [-0.12, 1.54, 38.95], [-1.62, 6.22, 37.71], [4.32, 3.57, 37.08], [0.54, 8.94, 36.66], [-3.21, 4.35, 36.41], [-4.09, 6.66, 35.69], [4.63, 3.95, 34.5], [0.31, 8.7, 33.69], [-3.51, 4.06, 33.3], [-3.78, 6.96, 33.19], [-1.24, 6.81, 32.67], [1.32, 3.15, 53.65], [0.48, 5.52, 53.47], [3.5, 5.86, 53.03], [-3.68, 3.72, 52.9], [-1.27, 3.38, 51.96], [0.71, 5.71, 50.89], [3.25, 5.55, 50.12], [-3.92, 3.45, 49.81], [-0.87, 3.86, 49.47], [1.64, 3.69, 48.81], [3.55, 5.88, 47.56], [-4.14, 3.19, 46.85], [-1.1, 3.59, 46.54], [1.94, 3.99, 46.23], [1.05, 6.3, 45.52], [-3.84, 3.5, 44.28], [-1.32, 3.3, 43.57], [1.72, 3.71, 43.26], [1.35, 6.6, 42.95], [3.87, 6.41, 42.24], [-1.03, 3.61, 40.99], [1.49, 3.42, 40.28], [1.13, 6.31, 39.97], [4.17, 6.72, 39.66], [-3.52, 4.03, 38.95], [1.79, 3.72, 37.71], [0.91, 6.06, 37.07], [3.95, 6.45, 36.66], [0.19, 1.85, 36.41], [-0.69, 4.16, 35.68], [1.24, 6.44, 34.5], [3.71, 6.22, 33.7], [-0.12, 1.56, 33.31], [-0.4, 4.45, 33.18], [2.15, 4.31, 32.67]], "relaxed_positions_A": [[4.26, 4.88, 6.83], [-2.56, 6.91, 6.83], [-0.85, 5.89, 8.33], [-0.85, 8.39, 9.23], [-2.55, 5.89, 10.09], [4.25, 3.39, 10.99], [-0.85, 7.36, 12.48], [5.96, 4.4, 12.51], [-2.55, 6.02, 15.54], [-2.55, 8.05, 15.57], [-0.85, 7.02, 17.06], [5.96, 4.53, 17.95], [-2.55, 7.02, 18.83], [4.25, 4.53, 19.73], [-0.85, 8.49, 21.21], [-0.85, 5.53, 21.24], [-2.55, 7.16, 24.28], [4.25, 4.2, 24.3], [-0.85, 8.16, 25.79], [-0.85, 5.68, 26.67], [4.25, 3.17, 27.56], [-2.56, 5.65, 28.43], [5.94, 4.58, 29.9], [-0.87, 6.62, 30.02], [0.86, 4.88, 6.83], [0.84, 1.92, 6.83], [-4.25, 5.89, 8.33], [2.55, 3.4, 9.23], [0.85, 0.9, 10.09], [0.85, 3.39, 10.99], [2.55, 2.37, 12.48], [2.55, 4.4, 12.51], [0.85, 1.03, 15.54], [0.85, 3.06, 15.57], [2.55, 2.03, 17.06], [2.55, 4.53, 17.95], [0.85, 2.03, 18.83], [0.85, 4.53, 19.73], [2.55, 3.51, 21.21], [-4.25, 5.53, 21.24], [0.85, 2.17, 24.28], [0.85, 4.2, 24.3], [2.55, 3.17, 25.79], [-4.27, 5.64, 26.69], [0.85, 3.17, 27.57], [0.85, 0.66, 28.48], [2.54, 4.7, 30.02], [-4.24, 6.73, 29.84], [-5.95, 4.88, 6.83], [0.84, 6.91, 6.83], [2.55, 5.89, 8.33], [-4.25, 3.4, 9.23], [0.85, 5.89, 10.09], [0.85, 8.38, 10.99], [2.55, 7.36, 12.48], [-4.25, 4.4, 12.51], [0.85, 6.02, 15.54], [0.85, 8.05, 15.57], [2.55, 7.02, 17.06], [-4.25, 4.53, 17.95], [0.85, 7.02, 18.83], [-5.96, 4.53, 19.73], [-4.25, 3.51, 21.21], [2.55, 5.53, 21.24], [0.85, 7.16, 24.28], [0.85, 9.18, 24.3], [-4.25, 3.17, 25.79], [2.57, 5.65, 26.69], [0.85, 8.16, 27.57], [0.85, 5.67, 28.43], [-4.23, 4.71, 30.11], [2.55, 6.74, 29.91], [-2.55, 4.88, 6.83], [-2.56, 1.92, 6.83], [-0.85, 0.9, 8.33], [-0.85, 3.4, 9.23], [4.25, 5.89, 10.09], [-2.55, 3.39, 10.99], [-0.85, 2.37, 12.48], [-0.85, 4.4, 12.51], [4.25, 6.02, 15.54], [-2.55, 3.06, 15.57], [-0.85, 2.03, 17.06], [-0.85, 4.53, 17.95], [-2.55, 2.03, 18.83], [-2.55, 4.53, 19.73], [-0.85, 3.51, 21.21], [5.96, 5.53, 21.24], [-2.55, 2.17, 24.28], [-2.55, 4.2, 24.3], [-0.85, 3.17, 25.79], [-0.85, 0.7, 26.71], [-2.55, 3.17, 27.57], [4.26, 5.68, 28.47], [-0.85, 4.58, 29.82], [-0.81, 1.62, 30.14], [-2.08, 5.66, 53.67], [3.88, 3.04, 53.49], [0.09, 8.36, 53.05], [-0.28, 1.24, 52.92], [-4.68, 5.89, 51.98], [4.1, 3.24, 50.91], [-0.16, 8.06, 50.14], [-0.52, 0.97, 49.83], [-4.28, 6.37, 49.49], [-1.77, 6.2, 48.83], [0.14, 8.38, 47.58], [-0.74, 0.71, 46.87], [-4.51, 6.1, 46.56], [-1.47, 6.5, 46.25], [4.45, 3.82, 45.54], [-0.45, 1.02, 44.3], [-4.73, 5.81, 43.59], [-1.69, 6.22, 43.28], [4.75, 4.12, 42.97], [0.46, 8.92, 42.26], [-4.44, 6.12, 41.01], [-1.92, 5.93, 40.3], [4.53, 3.84, 39.99], [0.76, 9.23, 39.68], [-0.13, 1.55, 38.97], [-1.62, 6.23, 37.73], [4.31, 3.58, 37.08], [0.54, 8.96, 36.7], [-3.23, 4.36, 36.41], [-4.11, 6.68, 35.69], [4.65, 3.99, 34.54], [0.3, 8.71, 33.68], [-3.51, 4.07, 33.37], [-3.82, 6.95, 33.15], [-1.27, 6.83, 32.73], [1.32, 3.17, 53.67], [0.48, 5.53, 53.49], [3.49, 5.87, 53.05], [-3.68, 3.73, 52.92], [-1.28, 3.4, 51.98], [0.7, 5.73, 50.91], [3.24, 5.56, 50.14], [-3.92, 3.46, 49.83], [-0.88, 3.87, 49.49], [1.64, 3.7, 48.83], [3.54, 5.89, 47.58], [-4.14, 3.21, 46.87], [-1.11, 3.61, 46.56], [1.93, 4.01, 46.25], [1.05, 6.31, 45.54], [-3.85, 3.51, 44.3], [-1.33, 3.32, 43.59], [1.71, 3.72, 43.28], [1.34, 6.62, 42.97], [3.86, 6.43, 42.26], [-1.03, 3.62, 41.01], [1.49, 3.43, 40.3], [1.12, 6.33, 39.99], [4.16, 6.73, 39.68], [-3.53, 4.05, 38.97], [1.78, 3.74, 37.73], [0.91, 6.08, 37.08], [3.94, 6.47, 36.7], [0.17, 1.86, 36.41], [-0.7, 4.19, 35.69], [1.25, 6.47, 34.53], [3.7, 6.21, 33.67], [-0.11, 1.58, 33.38], [-0.43, 4.45, 33.15], [2.12, 4.31, 32.72]], "largest_force_eV_per_A": 0.01}, "notes_on_the_results": {"warnings": ["In r²SCAN's narrower gaps the two crystals' bands overlap, so charge that passes between them may make the offsets too small."]}, "run_times": ["structure search with the learned potential PET-MAD and D3 (166 atoms): 262 s on 16 vCPUs (AMD EPYC).", "r²SCAN+rVV10 potentials and edges of a bulk crystal in our DFT code, 2 runs (5 to 8 atoms): 4 to 6 s each on 16 vCPUs (AMD EPYC).", "HSE06 band edges of a bulk crystal in our DFT code, 2 runs (5 to 8 atoms): 6 to 10 s each on 16 vCPUs (AMD EPYC).", "r²SCAN+rVV10 relaxation of a slab in our DFT code, 3 runs (70 to 166 atoms): 56 to 293 s each on 16 vCPUs (AMD EPYC).", "r²SCAN+rVV10 single point of a slab in our DFT code (166 atoms): 194 s on 60 vCPUs (AMD EPYC).", "r²SCAN+rVV10 single point of a slab in our DFT code, 2 runs (70 to 96 atoms): 80 to 86 s each on 16 vCPUs (AMD EPYC, Intel Xeon)."]}